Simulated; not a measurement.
{"formula": "Cs2Ac2IrO7", "space_group": "R-3c", "property": "Bader charges", "method": {"name": "r²SCAN, with Bader's analysis of the density", "program": "our DFT code", "known_error": "In our tests on over 100 crystals, our DFT code's and VASP's mean charges of an element differed by 0.01 e in the median, and by about 0.3 e at most, in perchlorates, where our DFT code's match a calculation with all the electrons."}, "notes": ["Sites are numbered by element in the order of the structure's list, and are given only where an element's atoms differ by 0.05 e or more.", "A Bader charge is not an oxidation state: in a salt it's usually smaller, and in an alloy it also counts how the atoms share the space.", "Our own script averages the atoms' charges, and gives any maximum of the density on a bond between two like atoms of a non-metal or metalloid to those atoms.", "The values leave out spin–orbit coupling.", "The remaining notes are on the crystal's structure and ground state.", "With spin–orbit coupling a gap in r²SCAN is usually too narrow, so it needn't be nearer the real one than the gap without.", "The magnetic orders were compared without spin–orbit coupling, which is strong on Ir, and can change which is lowest.", "r²SCAN can choose the wrong magnetic order, or give one to a crystal that really has none."], "caution": "The crystal's structure or ground state is in some doubt; see the notes after the results.", "values": {"mean_charges_e": {"Cs": 0.83, "Ac": 2.28, "Ir": 2.21, "O": -1.2}, "charges_of_unlike_sites_e": {"O1": -1.45, "O2": -1.16}, "mean_basin_volumes_Å3": {"Cs": 28.4, "Ac": 22.2, "Ir": 10.5, "O": 14.2}}, "structure": {"cell": {"a": 5.925, "c": 41.712}, "sites": [["Cs", "12c", 0, 0, 0.0872], ["Ac", "12c", 0, 0, 0.1918], ["Ir", "6b", 0, 0, 0], ["O", "6a", 0, 0, 0.25], ["O", "36f", 0.0239, 0.4432, 0.1916]], "relaxed_in": "r²SCAN", "starting_structure": "a guess, made by putting other elements into another crystal's structure, and relaxing or resizing it with learned potentials"}, "ground_state": {"method": "r²SCAN", "program": "our DFT code", "energy_above_hull_meV_per_atom": 0, "magnetic_order": "antiferromagnetic"}, "notes_on_the_results": {"notes": ["The remaining notes are on the crystal's structure and ground state.", "The ground state's band edges weren't searched for again with spin–orbit coupling, so its gap with that may be too wide.", "Without a U, the gap in r²SCAN of a compound with moments on an open d shell can be several times too narrow."]}, "run_times": {"this_property": ["Our DFT code, r²SCAN single point with Bader charges (48 atoms, 50 k-points, spin-polarised): 1.8 min on 16 vCPUs (Intel Xeon)."]}}